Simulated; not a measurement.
{"formula": "Pd5Al2", "space_group": "Pnma", "property": "orbital make-up of the electronic states", "method": {"name": "r²SCAN, with Löwdin's projections of the states", "program": "our DFT code", "known_error": "In our tests on 61 crystals, our DFT code and VASP agreed within 0.05 eV on a centre and 1 point on a share nine times in ten, but another choice of orbitals often changes a share by 10 to 60% of itself, and typically moves a centre by 0.1 eV, or by 0.3 for an early metal's d and 0.7 for a metal's p."}, "notes": ["Our DFT code projects the states on free atoms' orbitals, made orthogonal by Löwdin's method, and our own script averages over energy, so counts and shares are approximate.", "A shell's centre is the mean energy of the middle 80% of its filled states, over all its element's atoms, and its marks are the means around their 10% and 90% points. Its count includes its share of the bonds, so a formally empty shell has one too.", "Energies are from the Fermi level, and states are counted down to −12 eV, or −17 for Al 3p. A shell may have gaps between its marks, so its centre is a mean and needn't be a level. Weight in a distant band can pull a mark far out, and the centre too.", "Densities of states are of both spins, and are converged to about 5%, except beside narrow peaks and in dips. Those at the Fermi level are averaged over about 0.1 eV, so beside a steep edge they take in its tail.", "The rest of the states lies in shells that aren't named, such as most elements' outer s, or in no orbital, as between the atoms. Most metals' empty p shells aren't projected on, so their neighbours' counts and shares take in part of that weight."], "values": {"filled_shells": {"Pd 4d": {"electrons_per_atom": 9.4, "centre_eV": -3.12, "lower_mark_eV": -5.1, "upper_mark_eV": -1.2}, "Al 3p": {"electrons_per_atom": 1.9, "centre_eV": -4.02, "lower_mark_eV": -6.4, "upper_mark_eV": -1.1}}, "states_at_the_fermi_level_per_eV_per_atom": 0.26, "mean_states_per_eV_per_atom_in_ranges_from_the_fermi_level": {"−1.5 to 0 eV": 0.74, "−0.3 to 0 eV": 0.27, "0 to 0.3 eV": 0.3, "0 to 1.5 eV": 0.29}, "shares_at_the_fermi_level_percent": {"Pd 4d": 51, "Al 3p": 25, "the rest": 24}, "states_at_the_fermi_level_per_eV_per_atom_of_its_element": {"Pd 4d": 0.19, "Al 3p": 0.23}}, "structure": {"cell": {"a": 5.41, "b": 4.06, "c": 18.425}, "sites": [["Pd", "4c", 0.0361, 0.25, 0.0885], ["Pd", "4c", 0.0374, 0.25, 0.3821], ["Pd", "4c", 0.1423, 0.25, 0.2341], ["Pd", "4c", 0.1615, 0.25, 0.8204], ["Pd", "4c", 0.1692, 0.25, 0.53], ["Al", "4c", 0.1643, 0.25, 0.6758], ["Al", "4c", 0.1975, 0.25, 0.9567]], "relaxed_in": "r²SCAN", "starting_structure": "a guess, made by putting other elements into another crystal's structure, and relaxing or resizing it with learned potentials"}, "ground_state": {"method": "r²SCAN", "program": "our DFT code", "energy_above_hull_meV_per_atom": 0, "magnetic_order": "none"}, "notes_on_the_results": {"notes": ["Within 1.5 eV of the Fermi level the density of states, per eV and atom and averaged over about 0.1 eV, is highest (1.25) at −1.40 eV. Within 1.5 eV of the Fermi level it is lowest (0.26) at the upper end of that range."]}, "run_times": {"this_property": ["Our DFT code, r²SCAN single point with density of states (28 atoms, 189 k-points, 768-point k-mesh for the density of states): 3.4 min on 16 vCPUs (Intel Xeon)."]}}